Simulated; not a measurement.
{"property": "how strain changes a point defect's energies", "host": "crystalline InGaZnO4 with Ga and Zn ordered", "formula": "InGaZnO4", "defect": "an interstitial F paired with an interstitial H", "symbol": "F_i–H_i", "method": "Plane-wave PAW DFT, in a supercell of 168 sites with one k-point away from Γ, Gaussian smearing of 0.01 eV and no symmetry, at 0 K and without vibrations, dispersion or spin–orbit coupling. Each charge starts from its own lowest site, structure and spin, which a search of many sites, rebonded shapes and random moves had found in r²SCAN and HSE06, without strain and with an older build. HSE06 relaxed the atoms to 0.005 eV/Å without strain, and to 0.01 at each strain of the series. DD-r²SCAN and r²SCAN each moved the atoms again, without strain. Each method has its own lattice and elastic constants, and its cutoff's middle is 510 eV in HSE06, 570 eV in DD-r²SCAN and 570 eV in r²SCAN. DD-r²SCAN is a dielectric-dependent global hybrid on r²SCAN, whose 24.7% of exact exchange is the inverse of r²SCAN's optical permittivity. Each relaxed cell was searched for lower electronic states. A strained one starts from the unstrained structure and magnetic order, so another form may come lower under strain. Dipoles come from the stress less the perfect supercell's, averaged over the defect's own symmetry.", "known_error": "Against measurements, and as a share of their mean size, HSE06 missed the volumes of 12 dopants in Si, Ge, GaAs and diamond by 20% on average, the pressure shifts of 16 levels in Si, Ge, GaAs and InP by 19%, and the traceless dipoles of 6 defects in Si and diamond by 26%, with every clear sign right. Most of those levels' shifts are largely the band's own. No other host was checked, and so no oxide or nitride.", "definitions": "Strain and stress are positive in tension. The conventional cell's a lies along x and its b in the plane of x and y, and tensors are listed as xx, yy, zz, yz, xz and xy. The elastic dipole is minus the formation energy's slope in the strain, with the atoms' chemical potentials fixed. The relaxation volume is that energy's slope in the pressure, where 1 Å³ is 6.24 meV/GPa. It's the crystal's change of volume at a fixed number of sites. An atom's listed neighbours are only its nearest, and may leave out bonds that are over about a tenth longer. Under biaxial strain the crystal is a film on the named plane with a free face, and under uniaxial stress a bar along the named direction with free sides, both by linear elasticity. The values hold only for the printed form and its copies under the host's symmetry. Any form on an unlike site or along an unlike bond wasn't strained, though it can lie close in energy and have slopes of the other sign.", "notes": ["By the search it can also take the charge +1 and +2, at which it wasn't strained.", "At a biaxial strain of -2% in HSE06, the charge 0 may have changed its form, as an atom moved 0.39 Å."], "host_crystal": {"space_group": "P2/m", "a_b_c_Å": {"HSE06": [5.751, 3.292, 8.862], "DD-r²SCAN": [5.718, 3.272, 8.774], "r²SCAN": [5.758, 3.296, 8.828]}, "β_in_HSE06_degrees": 103.1, "volume_per_atom_Å3": {"HSE06": 11.67, "DD-r²SCAN": 11.42, "r²SCAN": 11.65}, "bulk_modulus_GPa": {"HSE06": 171, "DD-r²SCAN": 189, "r²SCAN": 176}, "elastic_constants_in_HSE06_GPa": {"C11": 278, "C12": 146, "C13": 133, "C15": 8, "C22": 283, "C23": 132, "C25": -10, "C33": 206, "C35": 2, "C44": 73, "C46": -11, "C55": 71, "C66": 66}, "band_gap_eV": {"HSE06": 3.03, "DD-r²SCAN": 4.2, "r²SCAN": 1.79}, "gap_under_pressure_meV_per_GPa": {"HSE06": 23.1, "DD-r²SCAN": 23.0, "r²SCAN": 19.7}}, "states": [{"charge": 0, "net_spin_μB": 0, "structure_in_HSE06": {"point_group_within_0.1_Å": "1", "in_words": "One H lies between the sites, with 1 O at 0.96 Å. One F lies between the sites, with 1 Ga at 1.93 Å, 2 Zn at 1.99 to 2.03 Å, 1 H at 1.99 Å and 2 O at 2.24 to 2.31 Å. The host's other largest moves are O by 0.46 Å, Zn by 0.41 Å, O by 0.33 Å and Ga by 0.32 Å.", "nearest_atoms_Å": ["H 0.39 -0.84 -0.37", "F -0.40 0.84 0.37", "O 1.00 -0.91 0.37", "Ga 1.51 1.10 0.29", "Zn -1.77 -0.59 0.22", "Zn -1.36 2.63 0.23", "Ga 1.71 -2.58 0.21", "O 0.73 2.84 0.51", "O -2.70 1.07 0.64"]}, "Bader_charges_and_volumes_in_HSE06": "H +0.57 e and 1.7 Å³; F -0.80 e and 9.7 Å³; the perfect host's Ga +1.99 e and 8.0 Å³; the perfect host's In +1.98 e and 11.6 Å³; the perfect host's O -1.33 e and 13.1 Å³; the perfect host's Zn +1.35 e and 9.8 Å³", "elastic_dipole_eV": {"HSE06": [17.4, 18.9, 9.8, 0.9, -1.1, -0.2], "DD-r²SCAN": [17.9, 19.6, 9.4, 1.0, -1.3, -0.1], "r²SCAN": [16.8, 18.4, 9.0, 1.0, -1.2, -0.1]}, "relaxation_volume_Å3": {"HSE06": 12.9, "DD-r²SCAN": 12.0, "r²SCAN": 12.4}, "slopes_of_the_formation_energy": {"meV_per_%_of_biaxial_strain": {"(0 0 1)": {"HSE06": -236, "DD-r²SCAN": -258, "r²SCAN": -240}}, "meV_per_%_of_strain_under_uniaxial_stress": {"[1 0 0]": {"HSE06": -74, "DD-r²SCAN": -74, "r²SCAN": -70}}}}], "agreement_of_the_methods": "Each of the defect's volumes and slopes has 3 methods. Of the 3 that aren't close to zero, they agree on every sign, and their range is a median 7% of the largest size.", "series_in_HSE06": {"hydrostatic_pressure": {"volume_change_%": [-1.5, 0.0, 1.5], "pressure_GPa": [2.68, 0.0, -2.45], "band_gap_eV": [3.092, 3.032, 2.974], "charge_0": {"change_in_formation_energy_meV": [205, 0, -208], "mean_distance_from_H_to_its_1_nearest_O_Å": [0.962, 0.962, 0.961], "mean_distance_from_F_to_its_1_nearest_Ga_Å": [1.917, 1.925, 1.933]}}, "biaxial_strain_on_(0 0 1)": {"strain_%": [-2.0, -1.0, 0.0, 1.0, 2.0], "stress_GPa": [-5.47, -2.64, 0.0, 2.47, 4.77], "volume_change_per_unit_strain": 0.71, "band_gap_eV": [3.303, 3.166, 3.032, 2.904, 2.783], "charge_0": {"change_in_formation_energy_meV": [493, 242, 0, -230, -450], "mean_distance_from_H_to_its_1_nearest_O_Å": [0.964, 0.962, 0.962, 0.961, 0.961], "mean_distance_from_F_to_its_1_nearest_Ga_Å": [1.929, 1.92, 1.925, 1.932, 1.941]}}, "uniaxial_stress_along_[1 0 0]": {"strain_%": [-1.0, 0.0, 1.0], "stress_GPa": [-1.73, 0.0, 1.7], "volume_change_per_unit_strain": 0.24, "band_gap_eV": [3.063, 3.032, 3.002], "charge_0": {"change_in_formation_energy_meV": [75, 0, -72], "mean_distance_from_H_to_its_1_nearest_O_Å": [0.962, 0.962, 0.962], "mean_distance_from_F_to_its_1_nearest_Ga_Å": [1.909, 1.925, 1.942]}}}, "run_times": ["HSE06 relaxation and search for lower states of the perfect supercell, in the DFT code (168 atoms): 39 s on one H100.", "HSE06 relaxation and search for lower states, in the DFT code (170 atoms): 37 s on one H200.", "HSE06 relaxations and searches for lower states under strain of the perfect supercell, in the DFT code, 3 runs (168 atoms): 62 to 110 s each on one H200.", "HSE06 relaxations and searches for lower states under strain, in the DFT code (170 atoms): 217 s on one H200.", "DD-r²SCAN relaxation and search for lower states of the perfect supercell, in the DFT code (168 atoms): 48 s on one H200.", "DD-r²SCAN relaxation and search for lower states, in the DFT code (170 atoms): 48 s on one H200.", "r²SCAN relaxation and search for lower states of the perfect supercell, in the DFT code (168 atoms): 88 s on 16 vCPUs (AMD EPYC).", "r²SCAN relaxation and search for lower states, in the DFT code (170 atoms): 109 s on 16 vCPUs (AMD EPYC)."]}